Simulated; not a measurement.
{"material": "Pnma Ca₂Ge(001) on I222 Ag₂BaSnSe₄(001)", "family": "junctions of semiconductors and insulators", "design": {"substrate": "Ag2BaSnSe4", "film": "Ca2Ge", "fit": 1}, "method": "One abrupt interface between two stoichiometric slabs in vacuum, at 0 K, with the film strained to the substrate. Indices are on the axes of each space group's standard setting. Each crystal was relaxed beforehand in r²SCAN+rVV10 in VASP. The learned potential PET-MAD ranked its faces and endings, and with D3 chose the arrangement, and but for magnetic metals and some other magnets set the film's thinning and inner displacements and each slab's far face, which DFT holds as they are. r²SCAN+rVV10 in our DFT code (PAW, 480 eV, dipole correction) relaxed up to 6 Å on each side of the interface, and the same atoms of each slab alone, for up to three pairs of endings. The values are those of the pair with the highest work of separation less the cost of its two cuts, which is the potential's less what the bare slabs gain in DFT. Band edges are those of the unstrained bulk crystals in HSE06, plus any spin–orbit shift from r²SCAN in VASP, lined up by the atoms' potentials in each slab's middle, and followed to the interface along any field there.", "check_against_measurements": {"summary": "The valence offsets were compared with published measurements on 103 pairs, whatever face was measured, and the conduction offsets on 40, many of them derived from measured gaps. They were 0.91 and 0.93 eV off (root mean square). Half of the valence offsets were within 0.38 eV, but 19 missed by over 1 eV, and the worst by 3.9 eV. Sorted afterwards, those with a face that is said to be made neutral by a partly filled plane, or with a warning of a field, did no better than predicting no change, and those with a gap of over 6 eV were about 1.2 eV off. The work and the dipole are unchecked. About a fifth of the library was added after this comparison: most of its magnets, ordered alloys and semimetals, every crystal of over 24 atoms, and those with Pr, Nd or a noble gas.", "properties": {"valence offset": {"bar": "missed, with a mean error in a change of 0.92 eV, against a bar of 0.35 and 1.76 for predicting no change", "least_change_taken_as_resolved": "0.95 eV"}, "conduction offset": {"bar": "missed, with a mean error in a change of 0.70 eV, against a bar of 0.35 and 1.42 for predicting no change", "least_change_taken_as_resolved": "0.95 eV"}}}, "warnings": ["Nothing tests how far the two crystals would react in time, or whether this interface could be grown. Other faces, endings or oxygen contents can give very different values."], "caution": "Some of these results are doubtful; see the notes after them.", "substrate": {"formula": "Ag2BaSnSe4", "space_group": "I222", "lattice_lengths_A": [7.139, 7.479, 8.349], "face": "(001)", "cells_in_the_ending": 1, "outer_planes_before_relaxing": "AgSe₂, BaSn at 1.5 Å, AgSe₂ at 3.0 Å", "on_the_relaxed_bare_face": "each element's outermost atom lies at a depth of 0.0 Å for Se, 0.2 Å for Ag, 1.3 Å for Sn and 1.6 Å for Ba", "hse06_gap_eV": 0.87, "r2scan_rvv10_gap_without_spin_orbit_coupling_eV": 0.39, "spin_orbit_coupling_included": true, "bare_ionisation_energy_eV": 4.89, "bare_electron_affinity_eV": 4.02}, "film": {"formula": "Ca2Ge", "space_group": "Pnma", "lattice_lengths_A": [7.615, 4.823, 8.999], "face": "(001)", "cells_in_the_ending": 1, "outer_planes_before_relaxing": "Ca, CaGe at 0.8 Å, CaGe at 2.4 Å", "on_the_relaxed_bare_face": "each element's outermost atom lies at a depth of 0.0 Å for Ca and 0.7 Å for Ge", "note": "The lattice lengths are the unstrained crystal's, and the bare levels the strained film's.", "hse06_gap_eV": 0.69, "r2scan_rvv10_gap_without_spin_orbit_coupling_eV": 0.56, "spin_orbit_coupling_included": true, "bare_ionisation_energy_eV": 2.68, "bare_electron_affinity_eV": 1.98}, "fit": "3 cells of Ca₂Ge(001) on 2 of Ag₂BaSnSe₄(001), with [100] along [010], in 106.8 Å² and 186 atoms; the film is strained by −1.3% and −1.8% in the plane and +1.1% along its normal", "values": {"valence_offset_eV": 0.3, "conduction_offset_eV": 0.13, "work_of_separation_J_per_m2": 1.25, "shortest_distance_across_A": 2.5, "interface_dipole_eV": -1.91, "alignment": "between types I and II, as the two conduction edges are nearly level"}, "standard_errors": {}, "definitions": {"valence_offset_eV": "The film's valence edge less the substrate's.", "conduction_offset_eV": "The film's conduction edge less the substrate's.", "work_of_separation_J_per_m2": "The energy to part the interface into two relaxed slabs, with the film still strained.", "shortest_distance_across_A": "The shortest distance between an atom of the substrate and one of the film.", "interface_dipole_eV": "How far joining raises the film's levels against the substrate's, from where a common vacuum level puts them."}, "search": ["the learned potential PET-MAD, with D3's dispersion, relaxed 32 placings, and has a work of separation of 1.30 J/m² for this one", "Ag₂BaSnSe₄ ends, before relaxing and in one cell of its face, in AgSe₂, BaSn at 1.5 Å, AgSe₂ at 3.0 Å", "Ca₂Ge ends, before relaxing and in one cell of its face, in Ca, CaGe at 0.8 Å, CaGe at 2.4 Å"], "other_endings": [], "bonding": "shortest distance across 2.50 Å (Ge–Se, the film's atom first); contacts within 1.17 times their covalent radii and 0.7 Å of both atoms' shortest: Ge–Se 0.9 per nm² at 2.50 Å, Ge–Ag 1.9 per nm² at 2.57–2.58 Å, Ca–Se 9.4 per nm² at 2.79–3.01 Å, Ca–Ag 3.7 per nm² at 3.04–3.15 Å, Ca–Sn 1.9 per nm² at 3.31–3.44 Å", "structure": {"cell_A": [[0.0, 7.479, 0.0], [-14.278, 0.0, 0.0], [0.0, 0.0, 60.48]], "symbols": "Ag Se Se Ba Sn Se Se Ag Ag Se Se Ba Sn Se Se Ag Ag Se Se Ba Sn Se Se Ag Ag Se Se Ba Sn Se Se Ag Ag Se Se Ba Sn Se Se Ag Ag Se Se Ba Sn Se Se Ag Ag Se Se Ba Sn Se Se Ag Ag Se Se Ba Sn Se Se Ag Ag Se Se Ba Sn Se Se Ag Ag Se Se Ba Sn Se Se Ag Ag Se Se Ba Sn Se Se Ag Ag Se Se Ba Sn Se Se Ag Ca Ge Ca Ca Ge Ca Ca Ge Ca Ca Ge Ca Ca Ge Ca Ca Ge Ca Ca Ge Ca Ca Ge Ca Ca Ge Ca Ca Ge Ca Ca Ge Ca Ca Ge Ca Ca Ge Ca Ca Ge Ca Ca Ge Ca Ca Ge Ca Ca Ge Ca Ca Ge Ca Ca Ge Ca Ca Ge Ca Ca Ge Ca Ca Ge Ca Ca Ge Ca Ca Ge Ca Ca Ge Ca Ca Ge Ca Ca Ge Ca Ca Ge Ca Ca Ge Ca Ca Ge Ca", "substrate_atoms": 96, "positions_from_the_learned_potential_A": [[-7.15, 0.02, 6.78], [-2.0, 1.5, 6.63], [-5.15, 6.0, 6.63], [-7.14, 3.74, 8.24], [-3.58, 0.01, 7.95], [-2.15, 6.0, 9.5], [-5.0, 1.49, 9.51], [-7.14, 0.0, 9.7], [-3.57, 3.75, 10.74], [-5.68, 5.24, 10.84], [-1.46, 2.24, 10.84], [-3.57, 0.0, 12.27], [-7.14, 3.74, 12.27], [-5.67, 2.26, 13.72], [-1.46, 5.22, 13.72], [-3.57, 3.74, 13.76], [-7.14, 0.0, 14.95], [-2.1, 1.48, 14.99], [-5.03, 6.0, 14.99], [-7.14, 3.74, 16.44], [-3.57, 0.0, 16.44], [-2.1, 6.0, 17.9], [-5.03, 1.48, 17.9], [-7.14, 0.0, 17.94], [-3.57, 3.74, 19.13], [-5.67, 5.22, 19.17], [-1.46, 2.26, 19.17], [-3.57, 0.0, 20.62], [-7.14, 3.74, 20.62], [-5.67, 2.26, 22.07], [-1.46, 5.22, 22.07], [-3.57, 3.74, 22.11], [0.0, 0.0, 23.3], [-2.1, 1.48, 23.34], [-5.03, 6.0, 23.34], [-7.14, 3.74, 24.79], [-3.57, 0.0, 24.79], [-1.99, 6.02, 26.16], [-5.13, 1.43, 26.19], [-14.2, 0.02, 26.32], [-4.06, 3.29, 28.09], [-6.11, 4.81, 27.79], [-1.72, 2.38, 28.72], [-3.85, 6.98, 28.56], [-7.03, 3.8, 30.31], [-5.7, 1.46, 30.04], [-1.71, 6.08, 30.68], [-3.5, 2.86, 30.97], [-0.01, 0.02, 6.78], [-9.14, 1.5, 6.63], [-12.29, 6.0, 6.63], [-0.0, 3.74, 8.24], [-10.72, 0.01, 7.95], [-9.29, 6.0, 9.5], [-12.14, 1.49, 9.51], [-14.28, 0.0, 9.7], [-10.71, 3.75, 10.74], [-12.82, 5.24, 10.84], [-8.6, 2.24, 10.84], [-10.71, 0.0, 12.27], [0.0, 3.74, 12.27], [-12.81, 2.26, 13.72], [-8.6, 5.22, 13.72], [-10.71, 3.74, 13.76], [0.0, 0.0, 14.95], [-9.24, 1.48, 14.99], [-12.17, 6.0, 14.99], [0.0, 3.74, 16.44], [-10.71, 0.0, 16.44], [-9.24, 6.0, 17.9], [-12.17, 1.48, 17.9], [0.0, 0.0, 17.94], [-10.71, 3.74, 19.13], [-12.81, 5.22, 19.17], [-8.6, 2.26, 19.17], [-10.71, 0.0, 20.62], [0.0, 3.74, 20.62], [-12.81, 2.26, 22.07], [-8.6, 5.22, 22.07], [-10.71, 3.74, 22.11], [-7.14, 0.0, 23.3], [-9.24, 1.48, 23.34], [-12.17, 6.0, 23.34], [0.0, 3.74, 24.79], [-10.71, 0.0, 24.79], [-9.27, 5.99, 26.28], [-12.19, 1.58, 26.21], [-6.98, 7.15, 26.43], [-11.11, 3.75, 28.41], [-13.14, 5.1, 27.72], [-9.24, 2.47, 29.46], [-10.98, 7.35, 28.7], [-14.27, 4.12, 29.93], [-12.43, 0.75, 31.55], [-9.12, 6.09, 30.89], [-10.41, 3.95, 31.61], [-12.23, 0.51, 53.85], [-9.85, 6.45, 53.16], [-9.85, 3.5, 53.13], [-12.23, 5.59, 51.63], [-12.23, 2.6, 51.47], [-9.85, 0.66, 50.72], [-9.84, 4.39, 49.45], [-12.23, 6.38, 48.76], [-12.23, 1.92, 48.49], [-9.85, 7.08, 47.12], [-9.85, 2.62, 46.85], [-12.23, 4.64, 46.18], [-12.23, 0.9, 44.89], [-9.85, 6.36, 44.22], [-9.85, 3.34, 43.95], [-12.23, 5.66, 42.57], [-12.23, 2.64, 42.3], [-9.85, 0.62, 41.63], [-9.85, 4.36, 40.34], [-12.23, 6.38, 39.67], [-12.23, 1.92, 39.4], [-9.85, 7.08, 38.02], [-9.85, 2.62, 37.75], [-12.25, 4.67, 37.04], [-12.19, 0.76, 35.76], [-9.94, 6.31, 35.18], [-9.89, 3.33, 34.85], [-12.33, 5.82, 33.13], [-12.14, 2.7, 33.07], [-9.6, 1.06, 32.17], [-2.71, 0.51, 53.85], [-0.33, 6.45, 53.16], [-0.34, 3.5, 53.13], [-2.71, 5.59, 51.63], [-2.71, 2.6, 51.47], [-0.33, 0.66, 50.72], [-0.33, 4.39, 49.45], [-2.71, 6.38, 48.76], [-2.71, 1.92, 48.49], [-0.33, 7.08, 47.12], [-0.33, 2.62, 46.85], [-2.71, 4.64, 46.18], [-2.71, 0.9, 44.89], [-0.33, 6.36, 44.22], [-0.33, 3.34, 43.95], [-2.71, 5.66, 42.57], [-2.71, 2.64, 42.3], [-0.33, 0.62, 41.63], [-0.33, 4.36, 40.34], [-2.71, 6.38, 39.67], [-2.71, 1.92, 39.4], [-0.33, 7.08, 38.02], [-0.33, 2.62, 37.75], [-2.64, 4.6, 37.0], [-2.69, 0.75, 35.74], [-0.28, 6.18, 35.24], [-0.27, 3.19, 34.74], [-2.55, 5.5, 33.29], [-2.72, 2.49, 33.39], [-0.9, 1.23, 31.39], [-7.47, 0.51, 53.85], [-5.09, 6.45, 53.16], [-5.09, 3.5, 53.13], [-7.47, 5.59, 51.63], [-7.47, 2.6, 51.47], [-5.09, 0.66, 50.72], [-5.08, 4.39, 49.45], [-7.47, 6.38, 48.76], [-7.47, 1.92, 48.49], [-5.09, 7.08, 47.12], [-5.09, 2.62, 46.85], [-7.47, 4.64, 46.18], [-7.47, 0.9, 44.89], [-5.09, 6.36, 44.22], [-5.09, 3.34, 43.95], [-7.47, 5.66, 42.57], [-7.47, 2.64, 42.3], [-5.09, 0.62, 41.63], [-5.09, 4.36, 40.34], [-7.47, 6.38, 39.67], [-7.47, 1.92, 39.4], [-5.09, 7.08, 38.02], [-5.09, 2.62, 37.75], [-7.49, 4.6, 36.95], [-7.5, 0.81, 35.78], [-5.11, 6.36, 35.08], [-5.08, 3.42, 34.87], [-7.65, 5.53, 33.24], [-7.47, 2.61, 33.51], [-5.17, 0.88, 32.7]], "relaxed_positions_A": [[-7.15, 0.02, 6.78], [-2.0, 1.5, 6.63], [-5.15, 6.0, 6.63], [-7.14, 3.74, 8.24], [-3.58, 0.01, 7.95], [-2.15, 6.0, 9.5], [-5.0, 1.49, 9.51], [-7.14, 0.0, 9.7], [-3.57, 3.75, 10.74], [-5.68, 5.24, 10.84], [-1.46, 2.24, 10.84], [-3.57, 0.0, 12.27], [-7.14, 3.74, 12.27], [-5.67, 2.26, 13.72], [-1.46, 5.22, 13.72], [-3.57, 3.74, 13.76], [-7.14, 0.0, 14.95], [-2.1, 1.48, 14.99], [-5.03, 6.0, 14.99], [-7.14, 3.74, 16.44], [-3.57, 0.0, 16.44], [-2.1, 6.0, 17.9], [-5.03, 1.48, 17.9], [-7.14, 0.0, 17.94], [-3.57, 3.74, 19.13], [-5.67, 5.22, 19.17], [-1.46, 2.26, 19.17], [-3.57, 0.0, 20.62], [-7.14, 3.74, 20.62], [-5.67, 2.26, 22.07], [-1.46, 5.22, 22.07], [-3.57, 3.74, 22.11], [0.0, 0.0, 23.3], [-2.1, 1.48, 23.34], [-5.03, 6.0, 23.34], [-7.14, 3.74, 24.79], [-3.57, 0.0, 24.79], [-1.98, 6.03, 26.14], [-5.12, 1.42, 26.21], [-14.15, -0.02, 26.31], [-4.08, 3.29, 28.09], [-6.14, 4.78, 27.82], [-1.73, 2.41, 28.67], [-3.85, 6.92, 28.56], [-7.05, 3.71, 30.44], [-5.73, 1.39, 29.99], [-1.65, 6.12, 30.67], [-3.53, 2.85, 30.89], [-0.01, 0.02, 6.78], [-9.14, 1.5, 6.63], [-12.29, 6.0, 6.63], [-0.0, 3.74, 8.24], [-10.72, 0.01, 7.95], [-9.29, 6.0, 9.5], [-12.14, 1.49, 9.51], [-14.28, 0.0, 9.7], [-10.71, 3.75, 10.74], [-12.82, 5.24, 10.84], [-8.6, 2.24, 10.84], [-10.71, 0.0, 12.27], [0.0, 3.74, 12.27], [-12.81, 2.26, 13.72], [-8.6, 5.22, 13.72], [-10.71, 3.74, 13.76], [0.0, 0.0, 14.95], [-9.24, 1.48, 14.99], [-12.17, 6.0, 14.99], [0.0, 3.74, 16.44], [-10.71, 0.0, 16.44], [-9.24, 6.0, 17.9], [-12.17, 1.48, 17.9], [0.0, 0.0, 17.94], [-10.71, 3.74, 19.13], [-12.81, 5.22, 19.17], [-8.6, 2.26, 19.17], [-10.71, 0.0, 20.62], [0.0, 3.74, 20.62], [-12.81, 2.26, 22.07], [-8.6, 5.22, 22.07], [-10.71, 3.74, 22.11], [-7.14, 0.0, 23.3], [-9.24, 1.48, 23.34], [-12.17, 6.0, 23.34], [0.0, 3.74, 24.79], [-10.71, 0.0, 24.79], [-9.25, 5.99, 26.26], [-12.16, 1.59, 26.2], [-6.93, 7.08, 26.47], [-11.1, 3.75, 28.47], [-13.11, 5.08, 27.68], [-9.25, 2.44, 29.51], [-10.96, 7.32, 28.69], [-14.27, 4.14, 29.88], [-12.43, 0.71, 31.52], [-9.1, 6.06, 30.9], [-10.48, 3.97, 31.6], [-12.24, 0.57, 53.84], [-9.86, 6.51, 53.15], [-9.87, 3.56, 53.12], [-12.24, 5.65, 51.61], [-12.25, 2.66, 51.46], [-9.86, 0.72, 50.71], [-9.86, 4.45, 49.43], [-12.24, 6.44, 48.75], [-12.24, 1.98, 48.48], [-9.86, 7.13, 47.11], [-9.86, 2.68, 46.83], [-12.24, 4.7, 46.16], [-12.24, 0.96, 44.87], [-9.86, 6.42, 44.2], [-9.86, 3.4, 43.93], [-12.24, 5.72, 42.56], [-12.24, 2.7, 42.29], [-9.86, 0.68, 41.62], [-9.86, 4.42, 40.33], [-12.24, 6.44, 39.65], [-12.24, 1.98, 39.38], [-9.86, 7.13, 38.01], [-9.86, 2.68, 37.74], [-12.27, 4.72, 37.06], [-12.22, 0.8, 35.72], [-9.95, 6.36, 35.17], [-9.93, 3.37, 34.81], [-12.37, 5.8, 33.12], [-12.19, 2.69, 33.03], [-9.62, 1.04, 32.15], [-2.72, 0.57, 53.84], [-0.34, 6.51, 53.15], [-0.35, 3.56, 53.12], [-2.72, 5.65, 51.61], [-2.73, 2.66, 51.46], [-0.34, 0.72, 50.71], [-0.34, 4.45, 49.43], [-2.72, 6.44, 48.75], [-2.72, 1.98, 48.48], [-0.34, 7.13, 47.11], [-0.34, 2.68, 46.83], [-2.72, 4.7, 46.16], [-2.72, 0.96, 44.87], [-0.34, 6.42, 44.2], [-0.34, 3.4, 43.93], [-2.72, 5.72, 42.56], [-2.72, 2.7, 42.29], [-0.34, 0.68, 41.62], [-0.34, 4.42, 40.33], [-2.72, 6.44, 39.65], [-2.72, 1.98, 39.38], [-0.34, 7.13, 38.01], [-0.34, 2.68, 37.74], [-2.67, 4.66, 37.02], [-2.71, 0.79, 35.7], [-0.29, 6.2, 35.24], [-0.31, 3.22, 34.73], [-2.55, 5.53, 33.26], [-2.74, 2.5, 33.33], [-0.87, 1.3, 31.33], [-7.48, 0.57, 53.84], [-5.1, 6.51, 53.15], [-5.11, 3.56, 53.12], [-7.48, 5.65, 51.61], [-7.49, 2.66, 51.46], [-5.1, 0.72, 50.71], [-5.1, 4.45, 49.43], [-7.48, 6.44, 48.75], [-7.48, 1.98, 48.48], [-5.1, 7.13, 47.11], [-5.1, 2.68, 46.83], [-7.48, 4.7, 46.16], [-7.48, 0.96, 44.87], [-5.1, 6.42, 44.2], [-5.1, 3.4, 43.93], [-7.48, 5.72, 42.56], [-7.48, 2.7, 42.29], [-5.1, 0.68, 41.62], [-5.1, 4.42, 40.33], [-7.48, 6.44, 39.65], [-7.48, 1.98, 39.38], [-5.1, 7.13, 38.01], [-5.1, 2.68, 37.74], [-7.49, 4.66, 36.98], [-7.5, 0.87, 35.78], [-5.12, 6.39, 35.06], [-5.07, 3.45, 34.84], [-7.67, 5.55, 33.28], [-7.48, 2.6, 33.45], [-5.19, 0.85, 32.67]], "largest_force_eV_per_A": 0.027}, "notes_on_the_results": {"warnings": ["The joined cell has next to no gap in r²SCAN, so the offsets depend on how the states there are filled.", "The joined cell has rearranged, moving an atom of Se in Ag₂BaSnSe₄ by 2.1 Å and an atom of Ca in Ca₂Ge by 1.4 Å, and another search could end elsewhere.", "The crystals have begun to react or mix, and the values include that. These atoms have lost at least half of their shortest bonds to their own crystal, and are bonded to the other: 1 Se of Ag₂BaSnSe₄ (from Ag to Ca), 1 Se of Ag₂BaSnSe₄ (from Sn to Ge) and 1 Ca of Ca₂Ge (from Ca to Se)."]}, "run_times": ["structure search with the learned potential PET-MAD and D3 (186 atoms): 354 s on 16 vCPUs (AMD EPYC).", "r²SCAN+rVV10 potentials and edges of a bulk crystal in our DFT code, 2 runs (8 to 12 atoms): 6 to 8 s each on 16 vCPUs (AMD EPYC).", "HSE06 band edges of a bulk crystal in our DFT code, 2 runs (8 to 12 atoms): 10 to 16 s each on 16 vCPUs (AMD EPYC).", "r²SCAN+rVV10 relaxation of a slab in our DFT code, 3 runs (90 to 186 atoms): 96 to 1,041 s each on 16 vCPUs (AMD EPYC).", "r²SCAN+rVV10 single point of a slab in our DFT code (186 atoms): 514 s on 60 vCPUs (Intel Xeon).", "r²SCAN+rVV10 single point of a slab in our DFT code, 2 runs (90 to 96 atoms): 120 to 149 s each on 16 vCPUs (AMD EPYC)."]}